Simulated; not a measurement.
{"property": "binding of a point defect to a dislocation", "host": "Mo", "host_structure": "bcc", "dislocation": "⟨100⟩ edge dislocation", "burgers_vector": "⟨100⟩, 3.13 Å long", "line": "⟨011⟩", "glide_plane": "{011}", "defect": "Ta in place of Mo", "series": ["Substitutes for Mo, and its vacancy, at the ⟨100⟩ edge dislocation in Mo, by defect", "Ta in place of Mo at the dislocations of Mo, by dislocation", "Substitutional Ta at the ⟨100⟩ edge dislocation in bcc elements, by host"], "definition": "The defect's energy in the perfect crystal less that at its best place found at the core, each over the same cell without it, so that a positive value means attraction. The defect is defined by the atoms added and removed, and may take any shape.", "cell": "A periodic cell of 588 atoms, 8.9 Å long along the line, has two straight dislocations of opposite sign. Each lies 20 Å from the nearest other, and the cell was strained to cancel its mean normal stresses across the line, which leaves shear stresses of up to 0.5 GPa. One dislocation takes the defect.", "method": "Plane-wave PAW DFT in our DFT code, at 0 K, with no vibrations or spin–orbit coupling. Every run has a cutoff of 330 eV (the middle of its fade, and below the program's default for many elements) and Gaussian smearing of 0.25 eV. PBEsol relaxed the structures, at its own lattice. The values in r²SCAN and RPBE are single points on those, scaled to each one's own volume. Each supercell's energy follows our DFT code's search for lower electronic states, magnetic ones included. The reference is a perfect supercell of 252 atoms with the same length along the line. Forces are under 0.02 eV/Å, with the atoms over 11 Å across the line from the defect held, on a 1×1×2 k-mesh that is shifted by a quarter step. Half-shifted meshes of 2×2×7 and 3×3×7 in the two cells, run from the same moments with no new search, change PBEsol's binding by +0.04 eV, which is added to each method's value. They also decide between places within 0.08 eV.", "search": "At the core the learned potential PET-MAD made 47 relaxations, from unlike sites and from random leaps. DFT relaxed 5 structures: the lowest of those and some sites picked for their strain or bonding. The perfect crystal was searched likewise, with 1 in DFT.", "known_errors": "This kind of calculation narrowly missed its check against measurements. r²SCAN gave 9 of 13 bindings within a factor of 1.5 (median error 18%), while H in Al, N in Fe, O in Ta and Ag in Al were 36 to 70% too weak. Differences between like cases had 13 of 16 signs right, but a median error of 53%, where 50% was allowed. That covers only the hosts Al, Fe, Ni, Cu, Ag, Ta and W. In a test with embedded-atom potentials, this cell bound a vacancy 3% more strongly in W and 0% more strongly in Fe than a cell over twice as wide. In 5 DFT repeats, a line at least half as long again changed the binding by 0.015 eV (3%) on average. In 11 random cases, a search twice as wide and from another seed changed none by over 0.03 eV (3%). On nine bindings in Al, Cu, Mo and W, eight of them in smaller cells, r²SCAN in VASP differed by 0.012 eV (2%) on average, and by at most 0.035 eV (9%). On 27 in Al, Nb and Ta it differed by 0.029 eV (4%) on average, and most for Fe, whose moments differed too: by 0.12 eV (14%) in Ta, and by 0.23 eV in Nb, where our DFT code found no binding. In 58 tests of r²SCAN, PBEsol and RPBE on small cells, these settings gave forces within 0.5% of those at 600 eV with the default cores.", "binding_energy_eV": {"PBEsol": 0.23, "r²SCAN": 0.24, "RPBE": 0.23}, "agreement": "All find attraction. They span 0.01 eV, or 4% of their mean size.", "by_place": {"about": "PBEsol's binding at each unlike place that it relaxed, on the relaxations' mesh, plus the finer meshes' change of the best place's binding. So the other rows can be 0.1 eV off.", "columns": ["x from the core's middle (Å)", "y", "the clean site's volume (% over the crystal's)", "nearest atoms", "binding (eV)"], "rows": [[-0.7, 3.0, 18.1, "13 Mo at 2.79–3.44 Å", 0.23], [0.8, 3.0, 12.5, "13 Mo at 2.83–3.52 Å", 0.21], [1.3, 1.0, 23.7, "8 Mo at 2.57–3.13 Å", 0.1], [3.9, -14.6, -0.3, "14 Mo at 2.72–3.15 Å", -0.01, "between the dislocations"], [0.7, -1.3, -6.2, "11 Mo at 2.56–3.12 Å", -0.59]]}, "structures_in_PBEsol": {"about": "Of the main states. Atoms are given in Å from the guest, with z along the line, and at the core y normal to {011}. The crystal's nearest neighbours are 2.71 Å apart. A Löwdin charge depends on its basis, and suits only a comparison of the two places.", "clean_core": {"atoms_unlike_the_crystal's_by_common_neighbour_analysis_in_4.43_ang_of_line": {"other": 12}}, "at_the_core": {"ang_from_the_core's_middle": 3.1, "side": "away from the extra half-plane (stretched)", "clean_site's_Voronoi_volume_percent_over_the_crystal's": 18.1, "nearest_atoms": "13 Mo at 2.79–3.44 Å", "ang_off_its_site": 0.14, "host_atoms_that_moved_over_0.3_bonds": 0, "Lowdin_charge_e": 0.1, "moment_added_to_the_cell_muB": 0.0, "atoms": ["Ta 0.00 0.00 0.00", "Mo 1.60 2.28 0.00", "Mo 1.75 0.07 -2.23", "Mo 1.75 0.07 2.23", "Mo -1.77 2.37 0.00", "Mo -0.71 -1.80 2.26", "Mo -2.37 -1.80 0.00", "Mo -0.71 -1.79 -2.26", "Mo 2.20 -2.03 0.00", "Mo -2.08 0.32 2.23", "Mo -2.08 0.32 -2.23", "Mo -0.10 2.24 -2.22", "Mo -0.10 2.24 2.22", "Mo 3.43 0.20 0.00", "Mo -3.72 0.45 0.00"]}, "in_the_perfect_crystal": {"nearest_atoms": "14 Mo at 2.73–3.14 Å", "ang_off_its_site": 0.0, "host_atoms_that_moved_over_0.3_bonds": 0, "Lowdin_charge_e": 0.03, "moment_added_to_the_cell_muB": 0.0, "atoms": ["Ta 0.00 0.00 0.00", "Mo 1.58 0.00 2.23", "Mo -1.58 0.00 -2.23", "Mo 1.58 0.00 -2.23", "Mo 1.58 2.23 0.00", "Mo -1.58 0.00 2.23", "Mo -1.58 -2.23 0.00", "Mo 1.58 -2.23 0.00", "Mo -1.58 2.23 0.00", "Mo 0.00 2.22 2.22", "Mo 0.00 -2.22 -2.22", "Mo 0.00 2.22 -2.22", "Mo 0.00 -2.22 2.22", "Mo 3.14 0.00 0.00", "Mo -3.14 0.00 0.00"]}}, "run_times": ["PBEsol relaxation of the host alone in the dipole's cell, with a search for lower electronic states, in our DFT code (588 atoms): 166 s on one H200.", "a search of a defect's sites and shapes, with the learned potential PET-MAD, 2 runs (252 to 588 atoms): 160 to 305 s each on 16 vCPUs (AMD EPYC).", "PBEsol relaxation of the defect in the dipole's cell, with a search for lower electronic states, in our DFT code, 5 runs (588 atoms): 160 to 187 s each on one H100.", "PBEsol single point of the host alone in the dipole's cell, on a finer mesh, in our DFT code (588 atoms): 70 s on one H200.", "PBEsol single point of the defect in the dipole's cell, on a finer mesh, in our DFT code, 2 runs (588 atoms): 91 to 93 s each on one H100.", "r²SCAN single point of the defect in the dipole's cell, with a search for lower electronic states, in our DFT code (588 atoms): 260 s on one H100.", "r²SCAN single point of the host alone in the dipole's cell, with a search for lower electronic states, in our DFT code (588 atoms): 254 s on one H200.", "RPBE single point of the defect in the dipole's cell, with a search for lower electronic states, in our DFT code (588 atoms): 140 s on one H100.", "RPBE single point of the host alone in the dipole's cell, with a search for lower electronic states, in our DFT code (588 atoms): 136 s on one H200.", "PBEsol relaxation of the host alone in the perfect supercell, with a search for lower electronic states, in our DFT code (252 atoms): 1,207 s on 16 vCPUs (AMD EPYC).", "PBEsol relaxation of the defect in the perfect supercell, with a search for lower electronic states, in our DFT code (252 atoms): 35 s on one H100.", "PBEsol single point of the host alone in the perfect supercell, on a finer mesh, in our DFT code (252 atoms): 23 s on one H200.", "PBEsol single point of the defect in the perfect supercell, on a finer mesh, in our DFT code (252 atoms): 28 s on one H100.", "r²SCAN single point of the defect in the perfect supercell, with a search for lower electronic states, in our DFT code (252 atoms): 54 s on one H100.", "r²SCAN single point of the host alone in the perfect supercell, with a search for lower electronic states, in our DFT code (252 atoms): 2,073 s on 16 vCPUs (AMD EPYC).", "RPBE single point of the defect in the perfect supercell, with a search for lower electronic states, in our DFT code (252 atoms): 31 s on one H100.", "RPBE single point of the host alone in the perfect supercell, with a search for lower electronic states, in our DFT code (252 atoms): 1,298 s on 16 vCPUs (AMD EPYC)."]}